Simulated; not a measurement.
{"property": "how strain changes a point defect's energies", "host": "β-Ga2O3", "formula": "Ga2O3", "defect": "In on a site of Ga paired with an interstitial Ga", "symbol": "In_Ga–Ga_i", "method": "Plane-wave PAW DFT, in a supercell of 170 sites with one k-point away from Γ, Gaussian smearing of 0.01 eV and no symmetry, at 0 K and without vibrations, dispersion or spin–orbit coupling. Each charge starts from its own lowest site, structure and spin, which a search of many sites, rebonded shapes and random moves had found in r²SCAN and HSE06, without strain and with an older build. HSE06 relaxed the atoms to 0.005 eV/Å without strain, and to 0.01 at each strain of the series. DD-r²SCAN and r²SCAN each moved the atoms again, without strain. Each method has its own lattice and elastic constants, and its cutoff's middle is 510 eV in HSE06, 570 eV in DD-r²SCAN and 570 eV in r²SCAN. DD-r²SCAN is a dielectric-dependent global hybrid on r²SCAN, whose 26.5% of exact exchange is the inverse of r²SCAN's optical permittivity. G₀W₀ gives only the slope of the host's gap, on r²SCAN's orbitals and lattice and among 4×2×2 k-points, and warned that its gap or screening isn't converged. Each relaxed cell was searched for lower electronic states. A strained one starts from the unstrained structure and magnetic order, so another form may come lower under strain. Dipoles come from the stress less the perfect supercell's, averaged over the defect's own symmetry. Charged formation energies have Kumagai and Oba's correction, with r²SCAN's static permittivity and its slope in the strain. Their dipoles take the band edge's own slope, in place of the program's estimated offset.", "known_error": "Against measurements, and as a share of their mean size, HSE06 missed the volumes of 12 dopants in Si, Ge, GaAs and diamond by 20% on average, the pressure shifts of 16 levels in Si, Ge, GaAs and InP by 19%, and the traceless dipoles of 6 defects in Si and diamond by 26%, with every clear sign right. Most of those levels' shifts are largely the band's own. No other host was checked, and so no oxide or nitride.", "definitions": "Strain and stress are positive in tension. The conventional cell's a lies along x and its b in the plane of x and y, and tensors are listed as xx, yy, zz, yz, xz and xy. The elastic dipole is minus the formation energy's slope in the strain, with the atoms' chemical potentials fixed. The relaxation volume is that energy's slope in the pressure, where 1 Å³ is 6.24 meV/GPa. It's the crystal's change of volume at a fixed number of sites. An atom's listed neighbours are only its nearest, and may leave out bonds that are over about a tenth longer. A charged defect's values depend on where its electrons go, and have the Fermi level tied to the valence band's top unless they name the conduction band. Where a strain splits either edge, dipoles and slopes take its mean, while the series takes the highest valence state and the lowest conduction one. Under biaxial strain the crystal is a film on the named plane with a free face, and under uniaxial stress a bar along the named direction with free sides, both by linear elasticity. The values hold only for the printed form and its copies under the host's symmetry. Any form on an unlike site or along an unlike bond wasn't strained, though it can lie close in energy and have slopes of the other sign.", "notes": [], "host_crystal": {"space_group": "C2/m", "a_b_c_Å": {"HSE06": [12.279, 3.042, 5.808], "DD-r²SCAN": [12.163, 3.017, 5.77], "r²SCAN": [12.256, 3.04, 5.809]}, "β_in_HSE06_degrees": 103.8, "volume_per_atom_Å3": {"HSE06": 10.53, "DD-r²SCAN": 10.28, "r²SCAN": 10.51}, "bulk_modulus_GPa": {"HSE06": 181, "DD-r²SCAN": 197, "r²SCAN": 181}, "elastic_constants_in_HSE06_GPa": {"C11": 246, "C12": 127, "C13": 135, "C15": -19, "C22": 357, "C23": 81, "C25": 14, "C33": 358, "C35": 8, "C44": 52, "C46": 18, "C55": 76, "C66": 99}, "band_gap_eV": {"HSE06": 4.19, "DD-r²SCAN": 5.74, "r²SCAN": 3.02}, "gap_under_pressure_meV_per_GPa": {"HSE06": 46.3, "DD-r²SCAN": 44.7, "r²SCAN": 45.0, "G₀W₀": 53.8}, "dipole_to_add_per_unit_charge_for_the_conduction_band_in_HSE06_eV": [8.4, 7.8, 9.0, 0.0, -0.6, 0.0]}, "states": [{"charge": 3, "net_spin_μB": 0, "structure_in_HSE06": {"point_group_within_0.1_Å": "1", "in_words": "One In has 6 O at 2.07 to 2.22 Å, and lies on a site of Ga, which in the perfect crystal has 6 neighbours at a mean 2.00 Å. One Ga lies between the sites, with 4 O at 1.82 to 2.03 Å and 1 Ga at 2.54 Å. One Ga lies between the sites, with 4 O at 1.75 to 1.89 Å. A site of Ga, which in the perfect crystal has 4 neighbours at a mean 1.84 Å, is empty, with 1 O at 1.71 Å and 3 O at 1.90 to 1.91 Å from its middle. The host's other largest moves are Ga by 0.57 Å and Ga by 0.34 Å.", "nearest_atoms_Å": ["Ga 1.76 -0.74 0.88", "Ga -0.52 -0.81 -0.86", "In -2.25 2.30 0.28", "O -0.13 -0.77 0.96", "O 0.63 -0.76 -2.17", "O 2.12 -2.27 -0.05", "O 2.15 0.77 -0.06", "O -1.85 0.52 -0.94", "O -1.87 -2.14 -0.87", "O 3.63 -0.75 1.68", "O -4.29 2.27 -0.11", "O -1.81 3.94 -0.92", "O -0.23 2.18 1.02", "O -2.36 3.88 1.76", "O -2.41 0.65 1.75", "Ga 2.63 -0.77 3.27", "Ga -2.72 -0.81 0.56"]}, "Bader_charges_and_volumes_in_HSE06": "In +2.03 e and 11.0 Å³; Ga +2.00 e and 6.9 Å³; Ga +1.92 e and 8.2 Å³; the perfect host's Ga +2.01 e and 7.7 Å³; the perfect host's O -1.34 e and 12.4 Å³", "elastic_dipole_eV": {"HSE06": [21.3, 15.6, 28.6, -0.4, 2.7, -0.3], "DD-r²SCAN": [21.9, 16.3, 30.4, -0.3, 2.9, -0.2], "r²SCAN": [20.3, 15.3, 28.8, -0.3, 2.1, -0.2]}, "relaxation_volume_Å3": {"HSE06": 19.3, "DD-r²SCAN": 18.4, "r²SCAN": 18.8}, "relaxation_volume_with_the_Fermi_level_at_the_conduction_band_Å3": {"HSE06": 41.5, "DD-r²SCAN": 39.9, "r²SCAN": 40.4}, "slopes_of_the_formation_energy": {"meV_per_%_of_biaxial_strain": {"(0 0 1)": {"HSE06": -199, "DD-r²SCAN": -196, "r²SCAN": -177}}, "meV_per_%_of_strain_under_uniaxial_stress": {"[1 0 0]": {"HSE06": -85, "DD-r²SCAN": -84, "r²SCAN": -71}}}}, {"charge": 1, "net_spin_μB": 0, "structure_in_HSE06": {"point_group_within_0.1_Å": "1", "in_words": "One In has 6 O at 2.09 to 2.22 Å, and lies on a site of Ga, which in the perfect crystal has 6 neighbours at a mean 2.00 Å. One Ga lies between the sites, with 3 O at 1.87 to 1.93 Å and 1 Ga at 2.25 Å. One Ga lies between the sites, with 4 O at 1.86 to 2.09 Å and 1 Ga at 2.25 Å. A site of Ga, which in the perfect crystal has 6 neighbours at a mean 2.00 Å, is empty, with 6 O at 2.22 to 2.42 Å from its middle. The host's other largest moves are O by 0.54 Å, O by 0.47 Å, O by 0.41 Å and Ga by 0.35 Å.", "nearest_atoms_Å": ["Ga 0.83 0.77 -0.74", "Ga -0.87 0.74 0.74", "In 0.00 -2.25 -0.02", "O 0.72 -0.93 -1.52", "O -2.34 0.74 -0.41", "O 0.59 2.52 -1.39", "O 2.17 0.77 0.65", "O -0.19 2.43 1.55", "O -0.17 -0.87 1.68", "O -2.06 -2.24 -0.38", "O -2.26 0.76 2.29", "O 0.40 -3.95 -1.20", "O 2.02 -2.26 0.76", "O -0.11 -3.90 1.47", "Ga -3.19 -0.83 -0.70"]}, "Bader_charges_and_volumes_in_HSE06": "In +2.01 e and 11.0 Å³; Ga +1.41 e and 9.8 Å³; Ga +1.33 e and 10.1 Å³", "elastic_dipole_eV": {"HSE06": [32.8, 29.2, 37.9, -0.2, 1.7, -0.1], "DD-r²SCAN": [34.4, 30.8, 39.8, -0.2, 1.5, -0.2], "r²SCAN": [32.1, 29.4, 36.5, -0.2, 2.2, -0.2]}, "relaxation_volume_Å3": {"HSE06": 29.4, "DD-r²SCAN": 28.3, "r²SCAN": 28.9}, "relaxation_volume_with_the_Fermi_level_at_the_conduction_band_Å3": {"HSE06": 36.8, "DD-r²SCAN": 35.4, "r²SCAN": 36.1}, "slopes_of_the_formation_energy": {"meV_per_%_of_biaxial_strain": {"(0 0 1)": {"HSE06": -392, "DD-r²SCAN": -403, "r²SCAN": -389}}, "meV_per_%_of_strain_under_uniaxial_stress": {"[1 0 0]": {"HSE06": -127, "DD-r²SCAN": -131, "r²SCAN": -123}}}}], "levels": [{"transition": "(+3/+1)", "above_the_valence_band_eV": {"HSE06": 3.54, "DD-r²SCAN": 4.41, "r²SCAN": 2.65}, "growth_of_its_distance_from_the_valence_band_meV_per_GPa": {"HSE06": 32, "DD-r²SCAN": 31, "r²SCAN": 31}, "growth_of_its_distance_from_the_conduction_band_meV_per_GPa": {"HSE06": 15, "DD-r²SCAN": 14, "r²SCAN": 14}}], "agreement_of_the_methods": "Each of the defect's volumes and slopes has 3 methods. Of the 10 that aren't close to zero, they agree on every sign, and their range is a median 4% of the largest size. They agree on the order of the charges' volumes.", "series_in_HSE06": {"hydrostatic_pressure": {"volume_change_%": [-1.5, 0.0, 1.5], "pressure_GPa": [2.8, 0.0, -2.63], "band_gap_eV": [4.316, 4.19, 4.065], "charge_+3": {"change_in_formation_energy_meV": [326, 0, -329], "the_same_at_the_conduction_band_meV": [704, 0, -705], "mean_distance_from_In_to_its_6_nearest_O_Å": [2.138, 2.147, 2.156], "mean_distance_from_Ga_to_its_4_nearest_O_Å": [1.865, 1.869, 1.873]}, "charge_+1": {"change_in_formation_energy_meV": [496, 0, -496], "the_same_at_the_conduction_band_meV": [622, 0, -621], "mean_distance_from_In_to_its_6_nearest_O_Å": [2.139, 2.15, 2.16], "mean_distance_from_Ga_to_its_3_nearest_O_Å": [1.918, 1.921, 1.929]}, "(+3/+1)_above_the_valence_band_eV": [3.621, 3.536, 3.453]}, "biaxial_strain_on_(0 0 1)": {"strain_%": [-2.0, -1.0, 0.0, 1.0, 2.0], "stress_GPa": [-7.17, -3.62, 0.0, 3.62, 7.17], "volume_change_per_unit_strain": 1.39, "band_gap_eV": [4.386, 4.293, 4.19, 4.038, 3.861], "rise_of_the_valence_top_beyond_its_mean_slope_meV": [-2, -1, 0, 41, 98], "charge_+3": {"change_in_formation_energy_meV": [316, 178, 0, -98, -197], "the_same_at_the_conduction_band_meV": [904, 486, 0, -555, -1184], "mean_distance_from_In_to_its_6_nearest_O_Å": [2.13, 2.138, 2.147, 2.156, 2.166], "mean_distance_from_Ga_to_its_4_nearest_O_Å": [1.865, 1.867, 1.869, 1.87, 1.869]}, "charge_+1": {"change_in_formation_energy_meV": [738, 381, 0, -356, -710], "the_same_at_the_conduction_band_meV": [934, 484, 0, -509, -1039], "mean_distance_from_In_to_its_6_nearest_O_Å": [2.139, 2.144, 2.15, 2.156, 2.163], "mean_distance_from_Ga_to_its_3_nearest_O_Å": [1.909, 1.914, 1.921, 1.93, 1.941]}, "(+3/+1)_above_the_valence_band_eV": [3.747, 3.638, 3.536, 3.407, 3.28]}, "uniaxial_stress_along_[1 0 0]": {"strain_%": [-1.0, 0.0, 1.0], "stress_GPa": [-1.6, 0.0, 1.59], "volume_change_per_unit_strain": 0.39, "band_gap_eV": [4.221, 4.19, 4.157], "charge_+3": {"change_in_formation_energy_meV": [76, 0, -82], "the_same_at_the_conduction_band_meV": [168, 0, -182], "mean_distance_from_In_to_its_6_nearest_O_Å": [2.146, 2.147, 2.149], "mean_distance_from_Ga_to_its_4_nearest_O_Å": [1.867, 1.869, 1.873]}, "charge_+1": {"change_in_formation_energy_meV": [125, 0, -125], "the_same_at_the_conduction_band_meV": [156, 0, -158], "mean_distance_from_In_to_its_6_nearest_O_Å": [2.148, 2.15, 2.152], "mean_distance_from_Ga_to_its_3_nearest_O_Å": [1.921, 1.921, 1.922]}, "(+3/+1)_above_the_valence_band_eV": [3.561, 3.536, 3.515]}}, "run_times": ["HSE06 relaxation and search for lower states of the perfect supercell, in the DFT code (170 atoms): 29 s on one H200.", "HSE06 relaxation and search for lower states, in the DFT code, 2 runs (171 atoms): 30 to 34 s each on one H100.", "HSE06 relaxations and searches for lower states under strain of the perfect supercell, in the DFT code, 2 runs (170 atoms): 53 to 57 s each on one H200.", "HSE06 relaxations and searches for lower states under strain of the perfect supercell, in the DFT code (170 atoms): 91 s on one H100.", "HSE06 relaxations and searches for lower states under strain, in the DFT code, 2 runs (171 atoms): 198 to 223 s each on one H100.", "DD-r²SCAN relaxation and search for lower states of the perfect supercell, in the DFT code (170 atoms): 42 s on one H200.", "DD-r²SCAN relaxation and search for lower states, in the DFT code, 2 runs (171 atoms): 44 s each on one H100.", "r²SCAN relaxation and search for lower states of the perfect supercell, in the DFT code (170 atoms): 139 s on 8 vCPUs (AMD EPYC).", "r²SCAN relaxation and search for lower states, in the DFT code, 2 runs (171 atoms): 198 to 227 s each on 8 vCPUs (AMD EPYC 9755)."]}